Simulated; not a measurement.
{"material": "Fm-3m NiSi₂(111) on P6₃/m Si₃N₄(0001)", "family": "metals on semiconductors and insulators", "design": {"substrate": "Si3N4", "film": "NiSi2", "fit": 1}, "method": "One abrupt interface between two stoichiometric slabs in vacuum, at 0 K, with the film strained to the substrate. Indices are on the axes of each space group's standard setting. Each crystal was relaxed beforehand in r²SCAN+rVV10 in VASP. The learned potential PET-MAD ranked its faces and endings, and with D3 chose the arrangement, and but for magnetic metals and some other magnets set the film's thinning and inner displacements and each slab's far face, which DFT holds as they are. r²SCAN+rVV10 in our DFT code (PAW, 480 eV, dipole correction) relaxed up to 6 Å on each side of the interface, and the same atoms of each slab alone, for up to three pairs of endings. The values are those of the pair with the highest work of separation less the cost of its two cuts, which is the potential's less what the bare slabs gain in DFT. Band edges are those of the unstrained bulk crystals in HSE06, plus any spin–orbit shift from r²SCAN in VASP, lined up by the atoms' potentials in each slab's middle, and followed to the interface along any field there.", "check_against_measurements": {"summary": "The barriers were compared with published measurements on 249 pairs, whatever face was measured and with a pair's two barriers related by its measured gap, and were 0.45 eV off for electrons and 0.53 for holes (root mean square), with the largest misses on wide gaps. Their differences between two substrates under one metal beat predicting none, though for electrons only narrowly without the gaps of over 5 eV, but those between two metals on one substrate didn't: they were 0.44 eV off against 0.38, though 70% of those measured at 0.2 eV or more had the right sign. The works were compared with those of 62 pairs, mostly from liquid drops on ceramics or glass and then raised by 28% (the median by which the solid metals' calculated surface energies exceed their liquids' measured surface tensions), and were 0.76 J/m² too high on average, most of all on nitrides, SiC and diamond, and their differences were worse than predicting none (1.04 against 0.54 J/m²). The dipole is unchecked. Where two metals' barriers were calculated to differ by 0.65 eV or more, the measured difference was typically a third of that, so a ranking of metals is the calculation's, and may not hold in real contacts. The 25 electron barriers that were calculated at 0.6 eV or less, with 1.5 eV or more for holes, were 0.5 eV too low on average. About a fifth of the library was added after this comparison: most of its magnets, ordered alloys and semimetals, every crystal of over 24 atoms, and those with Pr, Nd or a noble gas. Eleven electron barriers with those metals, seven of them Cr's, were then 0.77 eV off, or 0.43 without Cr on BN, which was 2.2 eV too low. Three more were stopped unfinished.", "properties": {"electron barrier": {"bar": "missed, with an error in a change of substrate of 0.63 eV, against a bar of 0.40 and 1.31 for predicting no change", "least_change_taken_as_resolved": "0.65 eV"}, "hole barrier": {"bar": "missed, with an error in a change of substrate of 0.80 eV, against a bar of 0.40 and 1.71 for predicting no change", "least_change_taken_as_resolved": "0.8 eV"}}, "failed": {"a barrier's change between two metals on one substrate": "an error of 0.44 eV, against a bar of 0.40 and 0.38 for predicting no change", "work of separation": "an error in a change of 1.04 J/m², against a bar of 0.45 and 0.54 for predicting no change"}}, "known_limit": "Against measurements of liquid metals on crystals with a gap, this method's works of separation did worse than predicting no change. They are those of ideal, clean faces, and can be many times the measured ones, above all on diamond, SiC and nitrides.", "warnings": ["Nothing tests how far the two crystals would react in time, or whether this interface could be grown. Other faces, endings or oxygen contents can give very different values."], "substrate": {"formula": "Si3N4", "space_group": "P6_3/m", "lattice_lengths_A": [7.597, 7.597, 2.903], "face": "(0001)", "cells_in_the_ending": 1, "outer_planes_before_relaxing": "Si₃N₄, Si₃N₄ at 1.5 Å, Si₃N₄ at 2.9 Å", "on_the_relaxed_bare_face": "each element's outermost atom lies at a depth of 0.0 Å for N and 0.5 Å for Si", "hse06_gap_eV": 5.79, "r2scan_rvv10_gap_without_spin_orbit_coupling_eV": 4.97, "spin_orbit_coupling_included": false, "bare_ionisation_energy_eV": 6.82, "bare_electron_affinity_eV": 1.03}, "film": {"formula": "NiSi2", "space_group": "Fm-3m", "lattice_lengths_A": [5.375, 5.375, 5.375], "face": "(111)", "cells_in_the_ending": 1, "outer_planes_before_relaxing": "Si, Ni at 0.8 Å, Si at 1.6 Å", "on_the_relaxed_bare_face": "each element's outermost atom lies at a depth of 0.0 Å for Si and 0.7 Å for Ni", "note": "The lattice lengths are the unstrained crystal's, and the bare levels the strained film's.", "bare_work_function_eV": 4.65}, "fit": "4 cells of NiSi₂(111) on 1 of Si₃N₄(0001), with [01-1] along [11-20], in 50.0 Å² and 139 atoms; the film is strained by −0.1% and −0.1% in the plane and +0.2% along its normal", "values": {"electron_barrier_eV": 3.1, "hole_barrier_eV": 2.69, "work_of_separation_J_per_m2": 3.01, "shortest_distance_across_A": 1.78, "interface_dipole_eV": 0.52}, "standard_errors": {}, "definitions": {"electron_barrier_eV": "The substrate's conduction edge less the Fermi level.", "hole_barrier_eV": "The Fermi level less the substrate's valence edge.", "work_of_separation_J_per_m2": "The energy to part the interface into two relaxed slabs, with the film still strained.", "shortest_distance_across_A": "The shortest distance between an atom of the substrate and one of the film.", "interface_dipole_eV": "How far joining raises the film's levels against the substrate's, from where a common vacuum level puts them."}, "search": ["the learned potential PET-MAD, with D3's dispersion, relaxed 32 placings, and has a work of separation of 3.12 J/m² for this one", "Si₃N₄ ends, before relaxing and in one cell of its face, in Si₃N₄, Si₃N₄ at 1.5 Å, Si₃N₄ at 2.9 Å", "NiSi₂ ends, before relaxing and in one cell of its face, in Si, Ni at 0.8 Å, Si at 1.6 Å"], "other_endings": [], "bonding": "shortest distance across 1.78 Å (Si–N, the film's atom first); contacts within 1.17 times their covalent radii and 0.7 Å of both atoms' shortest: Si–N 8.0 per nm² at 1.78–1.86 Å, Ni–Si 6.0 per nm² at 2.31–2.32 Å", "structure": {"cell_A": [[7.597, 0.0, 0.0], [-3.799, 6.579, 0.0], [0.0, 0.0, 43.2]], "symbols": "Si Si Si N N N N Si Si Si N N N N Si Si Si N N N N Si Si Si N N N N Si Si Si N N N N Si Si Si N N N N Si Si Si N N N N Si Si Si N N N N Si Si Si N N N N Si Si Si N N N N Si Si Si N N N N Si Si Si N N N N Si Si Si N N N N Si Ni Si Si Ni Si Si Ni Si Si Ni Si Si Ni Si Si Ni Si Si Ni Si Si Ni Si Si Ni Si Si Ni Si Si Ni Si Si Ni Si Si Ni Si Si Ni Si Si Ni Si Si Ni Si", "substrate_atoms": 91, "positions_from_the_learned_potential_A": [[0.04, 2.71, 7.05], [-1.48, 5.19, 7.05], [1.43, 5.27, 7.05], [-0.0, 4.39, 6.58], [1.41, 1.93, 6.78], [4.76, 4.4, 6.78], [5.22, 0.26, 6.78], [3.98, 3.91, 8.18], [5.19, 1.18, 8.18], [2.23, 1.5, 8.18], [3.8, 2.19, 8.24], [2.34, 4.55, 8.28], [-1.04, 2.27, 8.28], [-1.32, 6.34, 8.28], [-0.19, 2.65, 9.75], [-1.41, 5.41, 9.76], [1.59, 5.1, 9.75], [-0.0, 4.39, 9.7], [1.38, 1.91, 9.7], [4.76, 4.43, 9.7], [5.25, 0.24, 9.7], [4.01, 3.91, 11.16], [5.18, 1.16, 11.16], [2.21, 1.52, 11.16], [3.8, 2.19, 11.17], [2.42, 4.6, 11.18], [-1.02, 2.19, 11.18], [-1.39, 6.37, 11.18], [-0.22, 2.67, 12.62], [-1.38, 5.43, 12.62], [1.59, 5.06, 12.62], [-0.0, 4.39, 12.62], [1.37, 1.97, 12.62], [4.82, 4.41, 12.62], [5.2, 0.2, 12.62], [4.01, 3.91, 14.07], [5.18, 1.15, 14.07], [2.21, 1.52, 14.07], [3.8, 2.19, 14.07], [2.43, 4.61, 14.07], [-1.02, 2.17, 14.07], [-1.41, 6.38, 14.07], [-0.22, 2.67, 15.52], [-1.38, 5.43, 15.52], [1.59, 5.06, 15.52], [-0.0, 4.39, 15.52], [1.37, 1.97, 15.52], [4.82, 4.41, 15.52], [5.2, 0.2, 15.52], [4.01, 3.91, 16.97], [5.18, 1.15, 16.97], [2.21, 1.52, 16.97], [3.8, 2.19, 16.97], [2.43, 4.61, 16.97], [-1.02, 2.17, 16.97], [-1.41, 6.38, 16.97], [-0.22, 2.67, 18.43], [-1.38, 5.43, 18.43], [1.59, 5.06, 18.43], [-0.0, 4.39, 18.43], [1.37, 1.97, 18.43], [4.82, 4.41, 18.43], [5.2, 0.2, 18.43], [4.0, 3.91, 19.86], [5.18, 1.16, 19.86], [2.21, 1.51, 19.86], [3.8, 2.19, 19.88], [2.42, 4.61, 19.88], [-1.01, 2.18, 19.88], [-1.4, 6.37, 19.88], [-0.18, 2.67, 21.32], [-1.39, 5.4, 21.32], [1.58, 5.08, 21.32], [0.0, 4.39, 21.36], [1.38, 1.95, 21.32], [4.79, 4.41, 21.32], [5.22, 0.22, 21.32], [3.96, 3.9, 22.74], [5.2, 1.2, 22.74], [2.24, 1.48, 22.74], [3.8, 2.19, 22.81], [2.39, 4.6, 22.78], [-1.0, 2.21, 22.78], [-1.38, 6.34, 22.77], [-0.18, 2.56, 24.27], [-1.49, 5.46, 24.27], [1.67, 5.14, 24.27], [0.0, 4.39, 24.34], [1.39, 1.88, 24.17], [4.73, 4.44, 24.17], [5.27, 0.27, 24.17], [0.0, 6.58, 36.62], [-1.9, 5.48, 35.86], [0.0, 4.38, 35.14], [-1.89, 5.48, 33.57], [0.01, 4.38, 32.77], [0.01, 6.58, 32.02], [0.0, 4.38, 30.47], [0.04, 6.56, 29.71], [-1.89, 5.52, 28.91], [3.92, 0.03, 27.41], [-1.8, 5.7, 26.58], [0.01, 4.38, 26.22], [-1.9, 3.29, 36.62], [3.8, 2.19, 35.86], [5.7, 1.09, 35.14], [3.8, 2.19, 33.57], [5.7, 1.09, 32.77], [-1.89, 3.29, 32.02], [5.71, 1.1, 30.46], [-1.9, 3.32, 29.71], [3.8, 2.19, 28.97], [5.62, 3.38, 27.41], [3.8, 2.19, 26.7], [5.53, 0.99, 25.77], [-3.79, 6.58, 36.62], [1.9, 5.48, 35.86], [3.8, 4.38, 35.14], [1.91, 5.48, 33.57], [3.8, 4.38, 32.77], [-3.79, 6.58, 32.02], [3.79, 4.39, 30.46], [-3.79, 6.58, 29.68], [1.94, 5.45, 28.91], [-3.79, 6.58, 27.3], [2.05, 5.29, 26.58], [3.98, 4.29, 25.76], [1.9, 3.29, 36.62], [0.0, 2.19, 35.86], [1.9, 1.09, 35.14], [0.01, 2.19, 33.57], [1.91, 1.09, 32.77], [1.91, 3.29, 32.02], [1.91, 1.08, 30.46], [1.87, 3.26, 29.71], [-0.03, 2.17, 28.91], [1.87, 3.17, 27.41], [-0.23, 2.16, 26.58], [1.9, 1.29, 25.76]], "relaxed_positions_A": [[0.04, 2.71, 7.05], [-1.48, 5.19, 7.05], [1.43, 5.27, 7.05], [-0.0, 4.39, 6.58], [1.41, 1.93, 6.78], [4.76, 4.4, 6.78], [5.22, 0.26, 6.78], [3.98, 3.91, 8.18], [5.19, 1.18, 8.18], [2.23, 1.5, 8.18], [3.8, 2.19, 8.24], [2.34, 4.55, 8.28], [-1.04, 2.27, 8.28], [-1.32, 6.34, 8.28], [-0.19, 2.65, 9.75], [-1.41, 5.41, 9.76], [1.59, 5.1, 9.75], [-0.0, 4.39, 9.7], [1.38, 1.91, 9.7], [4.76, 4.43, 9.7], [5.25, 0.24, 9.7], [4.01, 3.91, 11.16], [5.18, 1.16, 11.16], [2.21, 1.52, 11.16], [3.8, 2.19, 11.17], [2.42, 4.6, 11.18], [-1.02, 2.19, 11.18], [-1.39, 6.37, 11.18], [-0.22, 2.67, 12.62], [-1.38, 5.43, 12.62], [1.59, 5.06, 12.62], [0.0, 4.39, 12.62], [1.37, 1.97, 12.62], [4.82, 4.41, 12.62], [5.2, 0.2, 12.62], [4.01, 3.91, 14.07], [5.18, 1.15, 14.07], [2.21, 1.52, 14.07], [3.8, 2.19, 14.07], [2.43, 4.61, 14.07], [-1.02, 2.17, 14.07], [-1.41, 6.38, 14.07], [-0.22, 2.67, 15.52], [-1.38, 5.43, 15.52], [1.59, 5.06, 15.52], [0.0, 4.39, 15.52], [1.37, 1.97, 15.52], [4.82, 4.41, 15.52], [5.2, 0.2, 15.52], [4.01, 3.91, 16.97], [5.18, 1.15, 16.97], [2.21, 1.52, 16.97], [3.8, 2.19, 16.97], [2.43, 4.61, 16.97], [-1.02, 2.17, 16.97], [-1.41, 6.38, 16.97], [-0.22, 2.67, 18.43], [-1.38, 5.43, 18.43], [1.59, 5.06, 18.43], [0.0, 4.39, 18.43], [1.37, 1.97, 18.43], [4.82, 4.41, 18.43], [5.2, 0.2, 18.43], [4.0, 3.91, 19.87], [5.18, 1.16, 19.87], [2.21, 1.51, 19.87], [3.8, 2.19, 19.87], [2.42, 4.61, 19.88], [-1.01, 2.18, 19.88], [-1.4, 6.37, 19.88], [-0.19, 2.67, 21.34], [-1.39, 5.4, 21.34], [1.58, 5.08, 21.34], [0.0, 4.39, 21.35], [1.39, 1.95, 21.33], [4.79, 4.4, 21.32], [5.22, 0.22, 21.33], [3.95, 3.9, 22.76], [5.2, 1.21, 22.76], [2.24, 1.47, 22.76], [3.8, 2.19, 22.77], [2.38, 4.61, 22.79], [-1.0, 2.21, 22.79], [-1.38, 6.34, 22.79], [-0.16, 2.55, 24.3], [-1.51, 5.44, 24.3], [1.67, 5.16, 24.3], [0.0, 4.39, 24.35], [1.41, 1.89, 24.19], [4.73, 4.41, 24.18], [5.26, 0.28, 24.18], [-0.01, 6.58, 36.67], [-1.91, 5.48, 35.91], [-0.01, 4.39, 35.19], [-1.9, 5.48, 33.62], [-0.0, 4.38, 32.82], [-0.0, 6.58, 32.07], [-0.0, 4.38, 30.53], [0.05, 6.55, 29.74], [-1.88, 5.54, 28.93], [3.92, 0.03, 27.43], [-1.8, 5.71, 26.58], [0.0, 4.39, 26.2], [-1.9, 3.29, 36.67], [3.79, 2.19, 35.91], [5.69, 1.1, 35.19], [3.8, 2.19, 33.62], [5.69, 1.09, 32.82], [-1.9, 3.29, 32.07], [5.71, 1.11, 30.51], [-1.91, 3.35, 29.74], [3.8, 2.19, 29.01], [5.61, 3.38, 27.43], [3.8, 2.19, 26.73], [5.54, 0.97, 25.81], [-3.8, 6.58, 36.67], [1.89, 5.48, 35.91], [3.79, 4.39, 35.19], [1.9, 5.48, 33.62], [3.8, 4.38, 32.82], [-3.8, 6.58, 32.07], [3.77, 4.39, 30.51], [-3.8, 6.58, 29.71], [1.94, 5.43, 28.93], [-3.8, 6.58, 27.32], [2.05, 5.28, 26.58], [3.99, 4.3, 25.81], [1.89, 3.29, 36.67], [-0.01, 2.19, 35.91], [1.89, 1.1, 35.19], [-0.0, 2.19, 33.62], [1.9, 1.09, 32.82], [1.9, 3.29, 32.07], [1.91, 1.07, 30.51], [1.85, 3.25, 29.74], [-0.06, 2.17, 28.93], [1.87, 3.17, 27.43], [-0.24, 2.17, 26.58], [1.88, 1.3, 25.81]], "largest_force_eV_per_A": 0.048}, "run_times": ["structure search with the learned potential PET-MAD and D3 (139 atoms): 512 s on 16 vCPUs (AMD EPYC).", "r²SCAN+rVV10 potentials and edges of a bulk crystal in our DFT code (14 atoms): 7 s on 16 vCPUs (AMD EPYC).", "HSE06 band edges of a bulk crystal in our DFT code (14 atoms): 12 s on 16 vCPUs (AMD EPYC).", "r²SCAN+rVV10 relaxation of a slab in our DFT code, 3 runs (48 to 139 atoms): 70 to 960 s each on 16 vCPUs (AMD EPYC, Intel Xeon).", "r²SCAN+rVV10 single point of a slab in our DFT code, 3 runs (48 to 139 atoms): 59 to 325 s each on 16 vCPUs (AMD EPYC, Intel Xeon)."]}